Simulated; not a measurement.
{"property": "energy of slip along a plane", "host": "InAs", "host_structure": "zinc-blende", "slip": "slip by 1/2[1 -1 0] on (1 1 0)", "series": ["The slip by 1/2[1 -1 0] on (1 1 0) in zinc-blende crystals", "Slip in zinc-blende InAs"], "definition": "It's the generalised stacking-fault energy: the excess over the perfect crystal, for each unit of area, as the crystal above a plane slips on that below. Its highest value is the unstable fault energy, and isn't a dislocation's Peierls barrier. On the straight path the atoms and the cell relax only along the normal. Its second half mirrors its first. On the free path they also relax sideways, at right angles to the vector. No atom relaxes along the vector, and the plane keeps its smallest cell, so a lower route may exist.", "method": "r²SCAN, with plane waves and PAW, in a leaning periodic cell of 20 atoms with no vacuum, and one slip plane in its 22 Å. The learned potential PET-MAD mapped 165 shifts, up to 1.5 Å to either side of the straight path. Its lowest route gave the free path's starts. The plane waves faded out smoothly about a cutoff of 390 eV, with Gaussian smearing of 0.05 eV, and energies are taken to zero width. It was relaxed on 6×5×1 k-points, and its energy is on 11×8×1 (generalised). The DFT code's search for lower electronic states ran on each final structure, and included magnetic ones. HSE06, PBEsol and LDA repeated the highest points as single points on r²SCAN's structures, at 300, 300 and 300 eV. The structures were scaled by 0.996 for PBEsol and 0.986 for LDA, which brings the pure host to that functional's own volume. HSE06 took the coarser mesh, and its energies add r²SCAN's change from that to the finer one. There is no spin–orbit coupling, and no vibration or temperature. Neighbours are listed out to 3.23 Å, or to 1.22 times the nearest one's distance if that is more.", "known_errors": "The energy of slip hasn't been checked against measurements. Cells half as long again moved six curves' tops by 0.3% on average. A search on a wider grid, with about four times the points, found no lower unbroken path for any of 20 curves drawn at random.", "doubts": ["Some of these results are doubtful; see the notes after them."], "geometry_r2SCAN": {"vector_in_the_printed_cells_ang": [4.32, 0.0, 0.0], "its_length_ang": 4.32, "gap_between_the_atomic_planes_ang": 2.16}, "straight_path": {"highest_energy_mJ_per_m2": {"r2SCAN": 1104, "HSE06": 1134, "PBEsol": 979, "LDA": 1033}, "agreement": "The methods agree on the sign. They span 155, or 15% of their mean size.", "its_share_of_the_vector": 0.5, "steepest_slope_r2SCAN_GPa": 8.5, "curve_r2SCAN": {"share_of_the_vector": [0.062, 0.125, 0.188, 0.25, 0.312, 0.375, 0.438, 0.5], "energy_mJ_per_m2": [22.0, 88.7, 201, 360, 562, 789, 995, 1104], "restoring_stress_GPa": [1.64, 3.33, 5.05, 6.75, 8.14, 8.43, 6.21, 0.0], "expansion_along_the_normal_ang": [-0.01, -0.04, -0.08, -0.14, -0.2, -0.24, -0.19, -0.1], "gap_on_the_mesh_eV": [1.07, 1.06, 1.03, 0.99, 0.89, 0.74, 0.43, 0.38], "shortest_distance_across_the_plane_ang": ["In–As 2.65", "In–As 2.66", "In–As 2.69", "In–As 2.73", "In–As 2.81", "As–In 2.92", "As–In 3.12", "As–In 3.35"]}, "at_the_highest_point_r2SCAN": {"on_the_coarser_mesh_mJ_per_m2": 1092, "nearest_inequivalent_atoms": [{"element": "In", "height_ang": -1.31, "neighbours_ang": "1 As at 2.578, 2 As at 2.661", "bader_charge_e": 0.83}, {"element": "As", "height_ang": -1.03, "neighbours_ang": "2 In at 2.661, 1 In at 2.672", "bader_charge_e": -0.81}, {"element": "As", "height_ang": 0.74, "neighbours_ang": "2 In at 2.661, 1 In at 2.672", "bader_charge_e": -0.81}, {"element": "In", "height_ang": 1.03, "neighbours_ang": "1 As at 2.578, 2 As at 2.661", "bader_charge_e": 0.83}, {"element": "In", "height_ang": 2.93, "neighbours_ang": "2 As at 2.651, 1 As at 2.672, 1 As at 2.697", "bader_charge_e": 0.8}, {"element": "As", "height_ang": 3.1, "neighbours_ang": "1 In at 2.578, 1 In at 2.642, 2 In at 2.651", "bader_charge_e": -0.82}], "cell_ang": [[4.32, 0.0, 0.0], [0.0, 6.109, 0.0], [-2.16, 0.0, 21.495]], "atoms_ang": ["In 2.160 3.055 1.102", "As 0.000 4.582 1.157", "In 0.000 0.000 3.334", "As 2.160 1.527 3.264", "In 2.160 3.055 5.396", "As 0.000 4.582 5.500", "In 0.000 0.000 7.722", "As 2.160 1.527 7.551", "In 2.160 3.055 9.629", "As 0.000 4.582 9.915", "In 2.160 0.000 11.970", "As 0.000 1.527 11.684", "In 0.000 3.055 13.877", "As 2.160 4.582 14.048", "In 2.160 0.000 16.203", "As 0.000 1.527 16.099", "In 0.000 3.055 18.265", "As 2.160 4.582 18.335", "In 2.160 0.000 20.497", "As 0.000 1.527 20.442"]}}, "free_path": {"highest_energy_mJ_per_m2": {"r2SCAN": 1016, "HSE06": 1027, "PBEsol": 935, "LDA": 1005}, "agreement": "The methods agree on the sign. They span 92, or 9% of their mean size.", "its_share_of_the_vector": 0.5, "curve_r2SCAN": {"share_of_the_vector": [0.062, 0.125, 0.188, 0.25, 0.312, 0.375, 0.438, 0.5, 0.562, 0.625, 0.688, 0.75, 0.812, 0.875, 0.938], "energy_mJ_per_m2": [22.0, 87.9, 197, 348, 533, 741, 942, 1016, 942, 741, 533, 348, 197, 87.9, 22.0], "restoring_stress_GPa": [1.64, 3.26, 4.84, 6.3, 7.41, 7.82, 6.64, 0.0, -6.64, -7.82, -7.41, -6.3, -4.84, -3.26, -1.64], "expansion_along_the_normal_ang": [-0.01, -0.03, -0.06, -0.11, -0.16, -0.22, -0.24, 0.18, -0.24, -0.22, -0.16, -0.11, -0.06, -0.03, -0.01], "move_to_the_side_ang": [0.0, 0.0, 0.0, 0.0, 0.0, 0.0, 0.01, 0.0, 0.01, 0.0, 0.0, 0.0, 0.0, 0.0, 0.0], "gap_on_the_mesh_eV": [1.07, 1.06, 1.04, 1.0, 0.92, 0.71, 0.31, 0.93, 0.31, 0.71, 0.92, 1.0, 1.04, 1.06, 1.07], "shortest_distance_across_the_plane_ang": ["In–As 2.65", "In–As 2.66", "As–In 2.68", "In–As 2.71", "As–In 2.76", "In–As 2.84", "In–As 3.01", "As–As 3.61", "In–As 3.01", "In–As 2.84", "As–In 2.76", "In–As 2.71", "As–In 2.68", "In–As 2.66", "In–As 2.65"]}, "at_the_highest_point_r2SCAN": {"on_the_coarser_mesh_mJ_per_m2": 1005, "nearest_inequivalent_atoms": [{"element": "In", "height_ang": -1.81, "neighbours_ang": "1 As at 2.606, 2 As at 2.636", "bader_charge_e": 0.78}, {"element": "As", "height_ang": -1.25, "neighbours_ang": "3 In at 2.637", "bader_charge_e": -0.74}, {"element": "As", "height_ang": 0.68, "neighbours_ang": "3 In at 2.637", "bader_charge_e": -0.74}, {"element": "In", "height_ang": 1.25, "neighbours_ang": "1 As at 2.606, 2 As at 2.636", "bader_charge_e": 0.78}, {"element": "In", "height_ang": 2.95, "neighbours_ang": "3 As at 2.643, 1 As at 2.673", "bader_charge_e": 0.8}, {"element": "As", "height_ang": 3.1, "neighbours_ang": "1 In at 2.606, 2 In at 2.644, 1 In at 2.664", "bader_charge_e": -0.83}], "cell_ang": [[4.32, 0.0, 0.0], [0.0, 6.109, 0.0], [-2.16, 0.001, 21.782]], "atoms_ang": ["In 2.160 3.018 0.977", "As 0.000 4.545 1.002", "In 0.000 -0.043 3.172", "As 2.160 1.484 3.134", "In 2.160 3.029 5.274", "As 0.000 4.558 5.345", "In 0.000 -0.067 7.569", "As 2.160 1.450 7.420", "In 2.160 3.285 9.270", "As 0.000 4.687 9.834", "In 2.160 0.233 12.331", "As 0.000 1.634 11.767", "In 0.000 2.989 14.033", "As 2.160 4.506 14.181", "In 2.160 -0.025 16.327", "As 0.000 1.505 16.256", "In 0.000 3.013 18.429", "As 2.160 4.540 18.467", "In 2.160 -0.036 20.625", "As 0.000 1.491 20.599"]}}, "perfect_crystal_r2SCAN": {"space_group": "F-43m (216)", "unstrained_cell_to_which_the_indices_refer": {"a_ang": 6.109, "b_ang": 6.109, "c_ang": 6.109, "alpha": 90.0, "beta": 90.0, "gamma": 90.0}, "bulk_modulus_at_fixed_shape_and_sites_GPa": 57, "unstrained_gap_eV": 0.09, "atoms": [{"element": "In", "neighbours_ang": "4 As at 2.645", "bader_charge_e": 0.84}, {"element": "As", "neighbours_ang": "4 In at 2.645", "bader_charge_e": -0.84}]}, "notes_on_the_results": {"doubts": ["In HSE06 the DFT code warned of gap_may_close. That is a numerical caution on a cell with little or no gap, and not a finding."]}, "run_times": ["r²SCAN relaxation of the perfect crystal, in the DFT code (2 atoms): 10 s on 8 vCPUs (AMD EPYC).", "a search of paths of slip on the learned potential PET-MAD (12 atoms): 24 s on 16 vCPUs (Intel Xeon).", "r²SCAN single points of the perfect crystal, in the DFT code (20 atoms): 46 s on 8 vCPUs (Intel Xeon).", "r²SCAN relaxations and single points along a slip, in the DFT code, 3 runs (20 atoms): 150 to 3,432 s each on 16 vCPUs (AMD EPYC, Intel Xeon).", "HSE06 single points on r²SCAN's structures, in the DFT code (20 atoms): 431 s on 16 vCPUs (Intel Xeon).", "PBEsol search for the perfect crystal's volume, in the DFT code (2 atoms): 4 s on 8 vCPUs (AMD EPYC).", "PBEsol single points on r²SCAN's structures, in the DFT code (20 atoms): 101 s on 16 vCPUs (Intel Xeon 6975P-C).", "LDA search for the perfect crystal's volume, in the DFT code (2 atoms): 4 s on 8 vCPUs (AMD EPYC).", "LDA single points on r²SCAN's structures, in the DFT code (20 atoms): 104 s on 16 vCPUs (Intel Xeon 6975P-C)."]}